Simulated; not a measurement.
{"material": "Fm-3m CaO(100) on Pna2₁ ZnGeN₂(010)", "family": "junctions of semiconductors and insulators", "design": {"substrate": "ZnGeN2", "film": "CaO", "fit": 1}, "method": "One abrupt interface between two stoichiometric slabs in vacuum, at 0 K, with the film strained to the substrate. Indices are on the axes of each space group's standard setting. Each crystal was relaxed beforehand in r²SCAN+rVV10 in VASP. The learned potential PET-MAD ranked its faces and endings, and with D3 chose the arrangement, and but for magnetic metals and some other magnets set the film's thinning and inner displacements and each slab's far face, which DFT holds as they are. r²SCAN+rVV10 in our DFT code (PAW, 480 eV, dipole correction) relaxed up to 6 Å on each side of the interface, and the same atoms of each slab alone, for up to three pairs of endings. The values are those of the pair with the highest work of separation less the cost of its two cuts, which is the potential's less what the bare slabs gain in DFT. Band edges are those of the unstrained bulk crystals in HSE06, plus any spin–orbit shift from r²SCAN in VASP, lined up by the atoms' potentials in each slab's middle, and followed to the interface along any field there.", "check_against_measurements": {"summary": "The valence offsets were compared with published measurements on 103 pairs, whatever face was measured, and the conduction offsets on 40, many of them derived from measured gaps. They were 0.91 and 0.93 eV off (root mean square). Half of the valence offsets were within 0.38 eV, but 19 missed by over 1 eV, and the worst by 3.9 eV. Sorted afterwards, those with a face that is said to be made neutral by a partly filled plane, or with a warning of a field, did no better than predicting no change, and those with a gap of over 6 eV were about 1.2 eV off. The work and the dipole are unchecked. About a fifth of the library was added after this comparison: most of its magnets, ordered alloys and semimetals, every crystal of over 24 atoms, and those with Pr, Nd or a noble gas.", "properties": {"valence offset": {"bar": "missed, with a mean error in a change of 0.92 eV, against a bar of 0.35 and 1.76 for predicting no change", "least_change_taken_as_resolved": "0.95 eV"}, "conduction offset": {"bar": "missed, with a mean error in a change of 0.70 eV, against a bar of 0.35 and 1.42 for predicting no change", "least_change_taken_as_resolved": "0.95 eV"}}}, "known_limit": "Our DFT code often warns that a k-mesh, which is shifted off Γ, lacks the crystal's symmetry. For 107 bulk crystals with that warning, the HSE06 gaps were within 0.1 eV of VASP's. Its effect on the slabs is untested.", "warnings": ["Nothing tests how far the two crystals would react in time, or whether this interface could be grown. Other faces, endings or oxygen contents can give very different values."], "substrate": {"formula": "ZnGeN2", "space_group": "Pna2_1", "lattice_lengths_A": [5.439, 6.42, 5.182], "face": "(010)", "cells_in_the_ending": 1, "outer_planes_before_relaxing": "ZnGeN₂, ZnGeN₂ at 1.7 Å", "on_the_relaxed_bare_face": "each element's outermost atom lies at a depth of 0.0 Å for N, 0.3 Å for Zn and 0.4 Å for Ge", "hse06_gap_eV": 3.26, "r2scan_rvv10_gap_without_spin_orbit_coupling_eV": 2.27, "spin_orbit_coupling_included": true, "bare_ionisation_energy_eV": 6.96, "bare_electron_affinity_eV": 3.7}, "film": {"formula": "CaO", "space_group": "Fm-3m", "lattice_lengths_A": [4.793, 4.793, 4.793], "face": "(100)", "cells_in_the_ending": 1, "outer_planes_before_relaxing": "CaO, CaO at 2.4 Å", "on_the_relaxed_bare_face": "each element's outermost atom lies at a depth of 0.0 Å for Ca and 0.0 Å for O", "note": "The lattice lengths are the unstrained crystal's, and the bare levels the strained film's.", "hse06_gap_eV": 5.31, "r2scan_rvv10_gap_without_spin_orbit_coupling_eV": 4.16, "spin_orbit_coupling_included": false, "bare_ionisation_energy_eV": 5.12, "bare_electron_affinity_eV": -0.19}, "fit": "5 cells of CaO(100) on 2 of ZnGeN₂(010), with [031] along [101], in 56.4 Å² and 176 atoms; the film is strained by +1.5% and −3.3% in the plane and +0.7% along its normal", "values": {"valence_offset_eV": -0.09, "conduction_offset_eV": 1.96, "work_of_separation_J_per_m2": 0.94, "shortest_distance_across_A": 1.83, "interface_dipole_eV": -1.93, "alignment": "between types I and II, as the two valence edges are nearly level"}, "standard_errors": {}, "definitions": {"valence_offset_eV": "The film's valence edge less the substrate's.", "conduction_offset_eV": "The film's conduction edge less the substrate's.", "work_of_separation_J_per_m2": "The energy to part the interface into two relaxed slabs, with the film still strained.", "shortest_distance_across_A": "The shortest distance between an atom of the substrate and one of the film.", "interface_dipole_eV": "How far joining raises the film's levels against the substrate's, from where a common vacuum level puts them."}, "search": ["the learned potential PET-MAD, with D3's dispersion, relaxed 32 placings of 2 pairs of endings, and has a work of separation of 0.98 J/m² for this one", "ZnGeN₂ ends, before relaxing and in one cell of its face, in ZnGeN₂, ZnGeN₂ at 1.7 Å", "CaO ends, before relaxing and in one cell of its face, in CaO, CaO at 2.4 Å"], "other_endings": ["in the same DFT with ZnGeN₂ ending in another arrangement of the same planes, which ranks 0.05 J/m² behind: valence offset −0.05 eV, conduction offset +2.00 eV, dipole −1.85 eV and work of separation 0.94 J/m², with a bare ionisation energy of 6.92 eV for ZnGeN₂ and O–Ge nearest across (its joined cell's furthest atom, of O, moved 0.78 Å)"], "bonding": "shortest distance across 1.83 Å (O–Ge, the film's atom first); contacts within 1.17 times their covalent radii and 0.7 Å of both atoms' shortest: O–Ge 1.8 per nm² at 1.83 Å, Ca–N 5.3 per nm² at 2.61–2.67 Å, Ca–Zn 5.3 per nm² at 2.98–3.28 Å, Ca–Ge 1.8 per nm² at 3.13 Å", "structure": {"cell_A": [[5.182, 5.439, 0.0], [-5.182, 5.439, 0.0], [0.0, 0.0, 50.4]], "symbols": "N Ge Zn N N Zn Ge N N Ge Zn N N Zn Ge N N Ge Zn N N Zn Ge N N Ge Zn N N Zn Ge N N Ge Zn N N Zn Ge N N Ge Zn N N Zn Ge N N Ge Zn N N Zn Ge N N Ge Zn N N Zn Ge N N Ge Zn N N Zn Ge N N Ge Zn N N Zn Ge N N Ge Zn N N Zn Ge N N Ge Zn N N Zn Ge N Ca O Ca O Ca O Ca O Ca O Ca O Ca O Ca O Ca O Ca O Ca O Ca O Ca O Ca O Ca O Ca O Ca O Ca O Ca O Ca O Ca O Ca O Ca O Ca O Ca O Ca O Ca O Ca O Ca O Ca O Ca O Ca O Ca O Ca O Ca O Ca O Ca O Ca O Ca O Ca O", "substrate_atoms": 96, "positions_from_the_learned_potential_A": [[-2.02, 7.71, 6.61], [-2.68, 6.15, 7.06], [-0.15, 2.15, 6.92], [-4.43, 5.84, 6.89], [3.33, 5.06, 8.26], [2.58, 3.21, 8.31], [0.01, 10.46, 8.36], [0.55, 3.25, 8.47], [-4.63, 5.97, 9.89], [-0.01, 7.75, 9.98], [-2.59, 5.9, 10.02], [-1.87, 7.81, 10.06], [0.73, 3.08, 11.49], [0.0, 4.99, 11.58], [2.59, 3.14, 11.58], [3.15, 4.91, 11.68], [-2.03, 7.63, 13.09], [-2.59, 5.86, 13.19], [0.0, 2.27, 13.19], [-4.45, 5.8, 13.28], [3.32, 5.08, 14.7], [2.6, 3.17, 14.79], [-0.0, 10.46, 14.79], [0.56, 3.25, 14.89], [-4.62, 5.97, 16.3], [-0.0, 7.74, 16.4], [-2.59, 5.89, 16.4], [-1.86, 7.8, 16.49], [0.73, 3.08, 17.91], [0.0, 4.99, 18.0], [2.59, 3.14, 18.0], [3.15, 4.91, 18.1], [-2.03, 7.63, 19.51], [-2.59, 5.85, 19.6], [-0.0, 2.26, 19.59], [-4.45, 5.81, 19.7], [3.31, 5.09, 21.12], [2.58, 3.18, 21.13], [-0.0, 10.48, 21.2], [0.54, 3.24, 21.3], [-4.63, 5.97, 22.74], [0.03, 7.74, 22.8], [-2.62, 5.89, 22.87], [-1.85, 7.78, 22.88], [0.74, 3.24, 24.25], [-0.29, 4.97, 24.09], [2.49, 3.49, 23.99], [3.25, 4.99, 24.52], [-2.02, 2.27, 6.61], [2.5, 6.15, 7.06], [-0.15, 7.59, 6.92], [0.75, 5.84, 6.89], [-1.85, 5.06, 8.26], [-2.6, 3.21, 8.31], [0.01, 5.02, 8.36], [0.55, 8.69, 8.47], [0.55, 5.97, 9.89], [-0.01, 2.31, 9.98], [2.59, 5.9, 10.02], [-1.87, 2.37, 10.06], [0.73, 8.52, 11.49], [0.0, 10.43, 11.58], [-2.59, 3.14, 11.58], [-2.03, 4.91, 11.68], [-2.03, 2.19, 13.09], [2.59, 5.86, 13.19], [0.0, 7.71, 13.19], [0.73, 5.8, 13.28], [-1.86, 5.08, 14.7], [-2.59, 3.17, 14.79], [-0.0, 5.02, 14.79], [0.56, 8.69, 14.89], [0.56, 5.97, 16.3], [-0.0, 2.3, 16.4], [2.6, 5.89, 16.4], [-1.86, 2.36, 16.49], [0.73, 8.52, 17.91], [0.0, 10.43, 18.0], [-2.59, 3.14, 18.0], [-2.03, 4.91, 18.1], [-2.03, 2.19, 19.51], [2.59, 5.86, 19.59], [0.01, 7.71, 19.6], [0.73, 5.81, 19.68], [-1.86, 5.08, 21.12], [-2.58, 3.18, 21.23], [-0.01, 5.01, 21.16], [0.57, 8.71, 21.3], [0.57, 5.98, 22.66], [-0.02, 2.3, 22.83], [2.6, 5.97, 22.84], [-1.85, 2.37, 23.01], [0.75, 8.4, 24.35], [-0.05, 10.18, 24.24], [-2.61, 3.24, 24.5], [-2.13, 4.99, 24.55], [0.78, 1.94, 43.79], [-0.26, 4.11, 43.75], [-0.25, 4.12, 41.41], [0.78, 1.94, 41.4], [0.78, 1.94, 39.01], [-0.25, 4.12, 39.01], [-0.25, 4.12, 36.6], [0.78, 1.94, 36.6], [0.78, 1.94, 34.19], [-0.25, 4.12, 34.19], [-0.25, 4.12, 31.77], [0.78, 1.94, 31.77], [0.77, 1.92, 29.37], [-0.3, 4.07, 29.35], [-0.2, 4.04, 26.91], [0.78, 1.92, 27.11], [-1.29, 6.29, 43.79], [2.85, 3.03, 43.75], [2.85, 3.03, 41.41], [-1.29, 6.29, 41.4], [-1.29, 6.29, 39.01], [2.85, 3.03, 39.01], [2.85, 3.03, 36.6], [-1.29, 6.29, 36.6], [-1.29, 6.29, 34.19], [2.85, 3.03, 34.19], [2.85, 3.03, 31.77], [-1.29, 6.29, 31.77], [-1.27, 6.29, 29.37], [2.86, 3.05, 29.4], [2.85, 3.06, 27.09], [-1.29, 6.38, 27.13], [-0.26, 9.55, 43.79], [3.89, 6.29, 43.75], [3.89, 6.29, 41.41], [-0.26, 9.56, 41.4], [-0.25, 9.56, 39.01], [3.89, 6.29, 39.01], [3.89, 6.29, 36.6], [-0.25, 9.56, 36.6], [-0.25, 9.56, 34.19], [3.89, 6.29, 34.19], [3.89, 6.29, 31.77], [-0.25, 9.56, 31.77], [-0.23, 9.57, 29.34], [3.86, 6.32, 29.37], [3.84, 6.13, 26.8], [-0.17, 9.6, 27.05], [-2.33, 3.03, 43.79], [-3.36, 5.2, 43.75], [-3.36, 5.2, 41.41], [-2.33, 3.03, 41.4], [-2.33, 3.03, 39.01], [-3.36, 5.2, 39.01], [-3.36, 5.2, 36.6], [-2.33, 3.03, 36.6], [-2.33, 3.03, 34.19], [-3.36, 5.2, 34.19], [-3.36, 5.2, 31.77], [-2.33, 3.03, 31.77], [-2.34, 3.01, 29.44], [-3.32, 5.16, 29.37], [-3.3, 5.39, 26.84], [-2.28, 2.77, 26.24], [1.82, 5.2, 43.79], [0.78, 7.38, 43.75], [0.78, 7.38, 41.41], [1.82, 5.2, 41.4], [1.82, 5.2, 39.01], [0.78, 7.38, 39.01], [0.78, 7.38, 36.6], [1.82, 5.2, 36.6], [1.82, 5.2, 34.19], [0.78, 7.38, 34.19], [0.78, 7.38, 31.77], [1.82, 5.2, 31.77], [1.8, 5.22, 29.37], [0.81, 7.42, 29.38], [0.69, 7.37, 26.8], [1.73, 5.18, 27.13]], "relaxed_positions_A": [[-2.02, 7.71, 6.61], [-2.68, 6.15, 7.06], [-0.15, 2.15, 6.92], [-4.43, 5.84, 6.89], [3.33, 5.06, 8.26], [2.58, 3.21, 8.31], [0.01, 10.46, 8.36], [0.55, 3.25, 8.47], [-4.63, 5.97, 9.89], [-0.01, 7.75, 9.98], [-2.59, 5.9, 10.02], [-1.87, 7.81, 10.06], [0.73, 3.08, 11.49], [0.0, 4.99, 11.58], [2.59, 3.14, 11.58], [3.15, 4.91, 11.68], [-2.03, 7.63, 13.09], [-2.59, 5.86, 13.19], [0.0, 2.27, 13.19], [-4.45, 5.8, 13.28], [3.32, 5.08, 14.7], [2.6, 3.17, 14.79], [-0.0, 10.46, 14.79], [0.56, 3.25, 14.89], [-4.62, 5.97, 16.3], [-0.0, 7.74, 16.4], [-2.59, 5.89, 16.4], [-1.86, 7.8, 16.49], [0.73, 3.08, 17.91], [0.0, 4.99, 18.0], [2.59, 3.14, 18.0], [3.15, 4.91, 18.1], [-2.03, 7.63, 19.51], [-2.59, 5.85, 19.61], [-0.0, 2.26, 19.6], [-4.45, 5.8, 19.7], [3.31, 5.09, 21.12], [2.58, 3.18, 21.15], [-0.01, 10.47, 21.22], [0.54, 3.23, 21.29], [-4.63, 5.97, 22.75], [0.03, 7.74, 22.81], [-2.63, 5.9, 22.87], [-1.85, 7.79, 22.87], [0.73, 3.27, 24.25], [-0.3, 5.0, 24.12], [2.49, 3.5, 24.01], [3.26, 5.0, 24.53], [-2.02, 2.27, 6.61], [2.5, 6.15, 7.06], [-0.15, 7.59, 6.92], [0.75, 5.84, 6.89], [-1.85, 5.06, 8.26], [-2.6, 3.21, 8.31], [0.01, 5.02, 8.36], [0.55, 8.69, 8.47], [0.55, 5.97, 9.89], [-0.01, 2.31, 9.98], [2.59, 5.9, 10.02], [-1.87, 2.37, 10.06], [0.73, 8.52, 11.49], [0.0, 10.43, 11.58], [-2.59, 3.14, 11.58], [-2.03, 4.91, 11.68], [-2.03, 2.19, 13.09], [2.59, 5.86, 13.19], [0.0, 7.71, 13.19], [0.73, 5.8, 13.28], [-1.86, 5.08, 14.7], [-2.59, 3.17, 14.79], [-0.0, 5.02, 14.79], [0.56, 8.69, 14.89], [0.56, 5.97, 16.3], [-0.0, 2.3, 16.4], [2.6, 5.89, 16.4], [-1.86, 2.36, 16.49], [0.73, 8.52, 17.91], [0.0, 10.43, 18.0], [-2.59, 3.14, 18.0], [-2.03, 4.91, 18.1], [-2.03, 2.19, 19.51], [2.59, 5.86, 19.6], [0.01, 7.72, 19.61], [0.73, 5.81, 19.68], [-1.86, 5.08, 21.12], [-2.57, 3.18, 21.25], [-0.01, 5.01, 21.17], [0.57, 8.71, 21.31], [0.58, 5.98, 22.66], [-0.01, 2.3, 22.85], [2.6, 5.97, 22.86], [-1.85, 2.37, 23.01], [0.75, 8.38, 24.37], [-0.03, 10.17, 24.31], [-2.61, 3.23, 24.52], [-2.15, 4.99, 24.55], [0.8, 1.94, 43.8], [-0.23, 4.11, 43.76], [-0.23, 4.12, 41.42], [0.8, 1.94, 41.4], [0.81, 1.94, 39.02], [-0.23, 4.11, 39.02], [-0.23, 4.11, 36.6], [0.81, 1.94, 36.6], [0.81, 1.94, 34.19], [-0.23, 4.11, 34.19], [-0.23, 4.11, 31.78], [0.81, 1.94, 31.78], [0.79, 1.91, 29.38], [-0.28, 4.07, 29.34], [-0.17, 4.04, 26.94], [0.8, 1.91, 27.11], [-1.27, 6.29, 43.8], [2.88, 3.03, 43.76], [2.88, 3.03, 41.42], [-1.27, 6.29, 41.4], [-1.27, 6.29, 39.02], [2.88, 3.03, 39.02], [2.88, 3.03, 36.6], [-1.27, 6.29, 36.6], [-1.27, 6.29, 34.19], [2.88, 3.03, 34.19], [2.88, 3.03, 31.78], [-1.27, 6.29, 31.78], [-1.25, 6.29, 29.38], [2.88, 3.04, 29.39], [2.88, 3.06, 27.08], [-1.25, 6.37, 27.13], [-0.23, 9.55, 43.8], [3.91, 6.29, 43.76], [3.91, 6.29, 41.42], [-0.23, 9.55, 41.4], [-0.23, 9.55, 39.02], [3.91, 6.29, 39.02], [3.91, 6.29, 36.6], [-0.23, 9.55, 36.6], [-0.23, 9.55, 34.19], [3.91, 6.29, 34.19], [3.91, 6.29, 31.78], [-0.23, 9.55, 31.78], [-0.2, 9.57, 29.35], [3.88, 6.31, 29.35], [3.87, 6.14, 26.84], [-0.14, 9.61, 27.02], [-2.3, 3.03, 43.8], [-3.34, 5.2, 43.76], [-3.34, 5.2, 41.42], [-2.3, 3.03, 41.4], [-2.3, 3.03, 39.02], [-3.34, 5.2, 39.02], [-3.34, 5.2, 36.6], [-2.3, 3.03, 36.6], [-2.3, 3.03, 34.19], [-3.34, 5.2, 34.19], [-3.34, 5.2, 31.78], [-2.3, 3.03, 31.78], [-2.31, 3.01, 29.46], [-3.3, 5.17, 29.36], [-3.27, 5.39, 26.87], [-2.25, 2.77, 26.25], [1.84, 5.2, 43.8], [0.8, 7.38, 43.76], [0.8, 7.38, 41.42], [1.84, 5.2, 41.4], [1.84, 5.2, 39.02], [0.81, 7.38, 39.02], [0.81, 7.38, 36.6], [1.84, 5.2, 36.6], [1.84, 5.2, 34.19], [0.81, 7.38, 34.19], [0.81, 7.38, 31.78], [1.84, 5.2, 31.78], [1.82, 5.22, 29.38], [0.83, 7.42, 29.36], [0.72, 7.36, 26.83], [1.75, 5.18, 27.13]], "largest_force_eV_per_A": 0.017}, "run_times": ["structure search with the learned potential PET-MAD and D3 (176 atoms): 565 s on 16 vCPUs (AMD EPYC).", "r²SCAN+rVV10 potentials and edges of a bulk crystal in our DFT code, 2 runs (2 to 16 atoms): 4 to 10 s each on 16 vCPUs (AMD EPYC).", "HSE06 band edges of a bulk crystal in our DFT code, 2 runs (2 to 16 atoms): 9 to 16 s each on 16 vCPUs (AMD EPYC).", "r²SCAN+rVV10 relaxation of a slab in our DFT code, 5 runs (80 to 176 atoms): 49 to 446 s each on 16 vCPUs (AMD EPYC).", "r²SCAN+rVV10 single point of a slab in our DFT code, 5 runs (80 to 176 atoms): 30 to 356 s each on 16 vCPUs (AMD EPYC)."]}